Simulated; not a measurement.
{"formula": "FrPoF6", "space_group": "R-3m", "property": "relaxed structure and formation energy", "method": {"name": "r²SCAN", "program": "our DFT code", "known_error": "On oxides and halides in our tests, it missed measured formation enthalpies by 0.07 eV per atom and volumes by 1% on average."}, "notes": ["A learned potential took the relaxation's first steps, and DFT finished it. No distortion of lower symmetry was looked for, except any that an order of spins or orbitals brings, so the crystal may be unstable against one.", "The values with spin–orbit coupling rest on a further run, with no atom moved and the spins started along c. All the others leave it out. In our tests on six compounds, our DFT code and VASP differed by 0.01 eV per atom on average in the coupling's effect on the formation energy.", "The density takes Po's mass number as 209.", "Our list of phases has no other structure of this formula, so none was compared.", "Nearly all the compounds of Fr and Po from which the hull is built are copies of like elements' compounds, so a missing competing phase is likelier than usual.", "Polonium and francium have no stable isotopes, so this crystal is radioactive.", "Its gap is called direct or indirect in the zone of the magnetic cell, which is twice as large as the crystal's primitive cell and folds its bands.", "r²SCAN can choose the wrong magnetic order, or give one to a crystal that really has none."], "caution": "Some of these results are doubtful; see the notes after them.", "structure": {"cell": {"a": 8.346, "c": 8.448}, "sites": [["Fr", "3a", 0, 0, 0], ["Po", "3b", 0, 0, 0.5], ["F", "18h", 0.1141, 0.8859, 0.6447]], "relaxed_in": "r²SCAN", "before_relaxation": {"source": "a guess, made by putting other elements into another crystal's structure, with its cell estimated from like compounds, by learned potentials and a fit to DFT's volumes", "left_out_as_compressed": true, "compared_with": "the relaxed cell, which is over 3% larger"}}, "values": {"formation_energy_eV_per_atom": -2.334, "energy_above_hull_meV_per_atom": 0, "band_gap_eV": 0.64, "gap_is_direct": false, "least_direct_gap_eV": 0.77, "density_g_per_cm3": 5.34, "volume_Å3_per_atom": 21.23, "magnetic_order": "antiferromagnetic", "kind_of_order_is_decided_in_this_method": true, "net_moment_μB_per_formula_unit": 0.0, "formation_energy_with_spin_orbit_eV_per_atom": -2.231, "band_gap_with_spin_orbit_eV": 0.64, "dimensions_of_bonding": 3, "is_polar": false, "nearest_neighbours_Å": {"Po–F": 2.05, "Fr–F": 3.17}, "neighbours": {"Fr": "12 F (6 at 3.17 and 6 at 3.42 Å)", "Po": "6 F at 2.05 Å [PoF₆ octahedron]", "F": "1 Po at 2.05 Å and 2 Fr at 3.17 and 3.42 Å"}, "lowest_mixture_of_other_formulas": [{"formula": "Fr2PoF7", "space_group": "C2/c", "share_of_atoms": 0.417, "formation_energy_eV_per_atom": -2.487, "structure_is_by_analogy": true}, {"formula": "FrPoF5", "space_group": "P2_1/c", "share_of_atoms": 0.292, "formation_energy_eV_per_atom": -2.597, "structure_is_by_analogy": true}, {"formula": "PoF6", "space_group": "Pnma", "share_of_atoms": 0.292, "formation_energy_eV_per_atom": -1.827, "structure_is_by_analogy": true}], "energy_above_that_mixture_meV_per_atom": -7}, "notes_on_the_results": {"notes": ["The hull is built from a list of measured and predicted phases of these elements, in the same method. Most of those were relaxed by a learned potential and then loosely by DFT, which in a few left the potential's cell as it was. Unlike the crystal, the competing phases and elements weren't searched for opposed orders of spins that no one atom holds, which could lower some of them.", "The formation energy is relative to bcc Fr (a calculated form, as the solid has never been made), simple cubic Po and F₂ molecules.", "The relaxed crystal is itself among the listed phases, one built by analogy with a form of CsTeF₆.", "Each spin is spread over several atoms or lies between them. The spin density's absolute value adds up to 1.12 μB per formula unit, and the moments within atomic spheres, without their signs, to 0.92. The state that counts as parallel spins has a net moment of 1.00 μB per formula unit.", "Spin–orbit coupling changes the gap by at most a third, and on average narrows the direct gaps by under a third of the least one, so the bands are taken not to be inverted by it.", "Where a spin is spread over several atoms, as here, the gap in r²SCAN was typically about half of HSE06's in our tests."]}, "run_times": {"relaxation_and_ground_state": ["The learned potential PET-MAD, first guess at the structure, which DFT may not use (8 atoms): 12 s on 4 vCPUs (AMD EPYC).", "Our DFT code, r²SCAN single point, 22 runs: from 9 s (8 atoms, 128 k-points, light settings) to 5.8 min (32 atoms, 108 k-points, spin-polarised) on 4 vCPUs, summing to 36 min.", "Our DFT code, r²SCAN single point, 2 runs (spin-polarised, light settings): 8 s (16 atoms, 64 k-points) and 20 s (32 atoms, 32 k-points) on 16 vCPUs (Intel Xeon).", "Our DFT code, r²SCAN relaxation (8 atoms, 128 k-points, spin-polarised, 10 steps): 41 s on 16 vCPUs (AMD EPYC).", "Our DFT code, r²SCAN single point with band energies, 3 runs (16 atoms, spin-polarised): from 66 s (45 k-points, bands at 11 k-points) to 7.8 min (216 k-points, bands at 135 k-points) on 4 vCPUs (Intel Xeon), summing to 11 min.", "Our DFT code, r²SCAN+SOC single point with band energies (16 atoms, 45 k-points, bands at 11 k-points): 6.1 min on 4 vCPUs (Intel Xeon).", "Our DFT code, r²SCAN+SOC single point with band energies (16 atoms, 45 k-points, with a search for the band edges over many further k-points): 11 min on 16 vCPUs (Intel Xeon).", "Together these used 6.8 vCPU-hours."]}}